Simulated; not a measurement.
{"material": "Fd-3m CoAl₂O₄(110) on P-4m2 InGaP₂(112) [zincblende (110)]", "family": "junctions of semiconductors and insulators", "design": {"substrate": "InGaP2", "film": "CoAl2O4", "fit": 1}, "method": "One abrupt interface between two stoichiometric slabs in vacuum, at 0 K, with the film strained to the substrate. Indices are on the axes of each space group's standard setting. Each crystal was relaxed beforehand in r²SCAN+rVV10 in VASP. The learned potential PET-MAD ranked its faces and endings, and with D3 chose the arrangement, and but for magnetic metals and some other magnets set the film's thinning and inner displacements and each slab's far face, which DFT holds as they are. r²SCAN+rVV10 in our DFT code (PAW, 480 eV, dipole correction) relaxed up to 6 Å on each side of the interface, and the same atoms of each slab alone, for up to three pairs of endings. The values are those of the pair with the highest work of separation less the cost of its two cuts, which is the potential's less what the bare slabs gain in DFT. Band edges are those of the unstrained bulk crystals in HSE06, plus any spin–orbit shift from r²SCAN in VASP, lined up by the atoms' potentials in each slab's middle, and followed to the interface along any field there.", "check_against_measurements": {"summary": "The valence offsets were compared with published measurements on 103 pairs, whatever face was measured, and the conduction offsets on 40, many of them derived from measured gaps. They were 0.91 and 0.93 eV off (root mean square). Half of the valence offsets were within 0.38 eV, but 19 missed by over 1 eV, and the worst by 3.9 eV. Sorted afterwards, those with a face that is said to be made neutral by a partly filled plane, or with a warning of a field, did no better than predicting no change, and those with a gap of over 6 eV were about 1.2 eV off. The work and the dipole are unchecked. About a fifth of the library was added after this comparison: most of its magnets, ordered alloys and semimetals, every crystal of over 24 atoms, and those with Pr, Nd or a noble gas.", "properties": {"valence offset": {"bar": "missed, with a mean error in a change of 0.92 eV, against a bar of 0.35 and 1.76 for predicting no change", "least_change_taken_as_resolved": "0.95 eV"}, "conduction offset": {"bar": "missed, with a mean error in a change of 0.70 eV, against a bar of 0.35 and 1.42 for predicting no change", "least_change_taken_as_resolved": "0.95 eV"}}}, "known_limit": "Our DFT code often warns that a k-mesh, which is shifted off Γ, lacks the crystal's symmetry. For 107 bulk crystals with that warning, the HSE06 gaps were within 0.1 eV of VASP's. Its effect on the slabs is untested.", "warnings": ["HSE06 can miss a magnet's gap by over 1 eV. It makes those of iron(III)'s and chromium(III)'s oxides too wide, and those of manganese(II)'s compounds too narrow.", "InGaP₂ is a small ordered cell, which stands for a crystal whose mixed atoms are usually disordered. Its gap and band edges may differ from a random one's by a few tenths of an eV.", "Nothing tests how far the two crystals would react in time, or whether this interface could be grown. Other faces, endings or oxygen contents can give very different values."], "caution": "Some of these results are doubtful; see the notes after them.", "substrate": {"formula": "InGaP2", "space_group": "P-4m2", "lattice_lengths_A": [3.985, 3.985, 5.709], "face": "(112)", "cells_in_the_ending": 1, "outer_planes_before_relaxing": "InGaP₂, InGaP₂ at 2.1 Å", "on_the_relaxed_bare_face": "each element's outermost atom lies at a depth of 0.0 Å for P, 0.7 Å for In and 0.8 Å for Ga", "hse06_gap_eV": 1.78, "r2scan_rvv10_gap_without_spin_orbit_coupling_eV": 1.39, "spin_orbit_coupling_included": true, "bare_ionisation_energy_eV": 5.57, "bare_electron_affinity_eV": 3.79}, "film": {"formula": "CoAl2O4", "space_group": "Fd-3m", "lattice_lengths_A": [8.068, 8.068, 8.068], "face": "(110)", "cells_in_the_ending": 1, "outer_planes_before_relaxing": "AlO, O at 0.3 Å, Co₂Al₂O₄ at 1.6 Å, Al₂O₂ at 2.9 Å (the cut goes through a plane of Al₂O₂, and leaves it partly filled, with AlO)", "on_the_relaxed_bare_face": "each element's outermost atom lies at a depth of 0.0 Å for O, 0.5 Å for Al and 1.4 Å for Co", "space_group_note": "The group is that without the spins. The cell was relaxed in a magnetic order of lower symmetry.", "note": "The lattice lengths are the unstrained crystal's, and the bare levels the strained film's.", "hse06_gap_eV": 5.09, "r2scan_rvv10_gap_without_spin_orbit_coupling_eV": 2.26, "spin_orbit_coupling_included": false, "bare_ionisation_energy_eV": 7.2, "bare_electron_affinity_eV": 2.11}, "fit": "1 cell of CoAl₂O₄(110) on 1 of InGaP₂(112), with [1-10] along [1-10], in 45.2 Å² and 142 atoms; the film is strained by −0.6% and −1.2% in the plane and +0.7% along its normal", "values": {"valence_offset_eV": -1.71, "conduction_offset_eV": 1.6, "work_of_separation_J_per_m2": 1.28, "shortest_distance_across_A": 1.92, "interface_dipole_eV": -0.08, "alignment": "straddling (type I), with the lower conduction edge in InGaP₂ and the higher valence edge in InGaP₂"}, "standard_errors": {}, "definitions": {"valence_offset_eV": "The film's valence edge less the substrate's.", "conduction_offset_eV": "The film's conduction edge less the substrate's.", "work_of_separation_J_per_m2": "The energy to part the interface into two relaxed slabs, with the film still strained.", "shortest_distance_across_A": "The shortest distance between an atom of the substrate and one of the film.", "interface_dipole_eV": "How far joining raises the film's levels against the substrate's, from where a common vacuum level puts them."}, "search": ["the learned potential PET-MAD, with D3's dispersion, relaxed 32 placings, and has a work of separation of 1.21 J/m² for this one", "InGaP₂ ends, before relaxing and in one cell of its face, in InGaP₂, InGaP₂ at 2.1 Å", "CoAl₂O₄ ends, before relaxing and in one cell of its face, in AlO, O at 0.3 Å, Co₂Al₂O₄ at 1.6 Å, Al₂O₂ at 2.9 Å (the cut goes through a plane of Al₂O₂, and leaves it partly filled, with AlO)", "InGaP₂'s indices are on its ordered cell's axes, and its (112) is the (110) face of its parent zincblende", "the potential has no spin, and was given Zn in place of Co"], "other_endings": [], "bonding": "shortest distance across 1.92 Å (O–Ga, the film's atom first); contacts within 1.17 times their covalent radii and 0.7 Å of both atoms' shortest: O–Ga 2.2 per nm² at 1.92 Å, O–In 2.2 per nm² at 2.27 Å, Co–P 2.2 per nm² at 2.71 Å", "magnetism": ["bulk CoAl₂O₄ is antiferromagnetic, with 2.6 µB on Co, which came lowest from 2 collinear starts in VASP's r²SCAN before it was relaxed, by 16 meV for each magnetic atom; longer and non-collinear orders weren't tried, and the real crystal's may differ", "in our DFT code's spheres, which differ from VASP's, its magnetic atoms nearest the interface have 2.4 µB on Co, against 2.4 µB on Co at the bare face; inside the slab they have 2.4 µB on Co", "CoAl₂O₄'s cells are counted as magnetic ones, and its slab's moments needn't cancel", "with spins started as in the bulk, the joined cell has 0.0 µB, and its parts 0.0"], "moments_of_the_structures_atoms_bohr_magnetons": [-0.0, -0.0, -0.0, -0.0, -0.0, -0.0, -0.0, -0.0, -0.0, 0.0, 0.0, -0.0, -0.0, -0.0, -0.0, -0.0, -0.0, 0.0, 0.0, -0.0, -0.0, -0.0, -0.0, -0.0, -0.0, 0.0, 0.0, -0.0, -0.0, -0.0, -0.0, -0.0, -0.0, 0.0, 0.0, -0.0, -0.0, -0.0, -0.0, 0.0, -0.0, -0.0, 0.0, -0.02, 0.05, 0.0, -0.01, 2.4, -2.33, 0.0, 0.0, -0.06, 0.06, 0.06, -0.06, -0.05, 0.04, 0.0, -0.0, 0.04, -0.06, 2.41, -2.39, -0.0, -0.0, -0.07, 0.06, 0.06, -0.07, -0.06, 0.05, 0.0, -0.0, 0.06, -0.06, 2.41, -2.41, -0.0, -0.0, -0.06, 0.06, 0.06, -0.06, -0.06, 0.06, -0.0, -0.0, 0.06, -0.06, 2.41, -2.41, 0.0, -0.0, -0.06, 0.06, 0.06, -0.06, -0.06, 0.06, -0.0, -0.0, 0.06, -0.06, 2.41, -2.41, -0.0, -0.0, -0.06, 0.06, 0.06, -0.06, -0.06, 0.06, 0.0, 0.0, 0.06, -0.06, 2.42, -2.4, -0.0, -0.0, -0.06, 0.06, 0.06, -0.06, -0.05, 0.05, 0.0, 0.0, 0.05, -0.05, 2.39, -2.43, 0.0, 0.0, -0.06, 0.07, 0.07, -0.06, -0.0, 0.0, 0.04], "structure": {"cell_A": [[5.635, 0.0, 0.0], [0.0, 8.022, 0.0], [0.0, 0.0, 56.0]], "symbols": "P In Ga P P In Ga P P In Ga P P In Ga P P In Ga P P In Ga P P In Ga P P In Ga P P In Ga P P In Ga P P In Ga P O Al O Co Co Al Al O O O O O O Al Al O O Co Co Al Al O O O O O O Al Al O O Co Co Al Al O O O O O O Al Al O O Co Co Al Al O O O O O O Al Al O O Co Co Al Al O O O O O O Al Al O O Co Co Al Al O O O O O O Al Al O O Co Co Al Al O O O O O Al O", "substrate_atoms": 44, "positions_from_the_learned_potential_A": [[4.18, 1.66, 6.91], [5.26, 3.82, 7.57], [5.23, 7.75, 7.64], [3.95, 5.89, 7.06], [1.4, 7.71, 9.13], [2.82, 1.78, 9.08], [2.81, 5.79, 9.16], [1.41, 3.87, 9.3], [4.22, 5.73, 11.11], [5.62, 7.84, 11.23], [5.62, 3.8, 11.23], [4.18, 1.89, 11.26], [1.41, 3.74, 13.12], [2.82, 5.83, 13.21], [2.82, 1.82, 13.21], [1.41, 7.92, 13.29], [4.23, 1.76, 15.13], [-0.0, 3.85, 15.21], [-0.0, 7.86, 15.21], [4.23, 5.95, 15.3], [1.41, 7.8, 17.13], [2.82, 1.87, 17.22], [2.82, 5.89, 17.22], [1.41, 3.97, 17.3], [4.23, 5.83, 19.14], [-0.0, 7.92, 19.22], [-0.0, 3.91, 19.22], [4.23, 1.99, 19.31], [1.41, 3.85, 21.14], [2.82, 5.94, 21.23], [2.82, 1.93, 21.23], [1.41, 0.01, 21.31], [4.2, 1.86, 23.17], [5.61, 3.95, 23.21], [0.0, 7.97, 23.24], [4.23, 6.06, 23.3], [1.42, 7.89, 25.15], [2.81, 1.98, 25.32], [2.85, 5.96, 25.26], [1.41, 4.08, 25.25], [3.92, 5.84, 27.33], [5.38, 7.81, 27.02], [5.48, 4.13, 27.03], [4.21, 2.11, 27.45], [0.93, 3.64, 49.09], [0.91, 2.05, 48.55], [0.91, 0.24, 48.59], [0.91, 5.0, 47.77], [3.72, 2.98, 47.2], [5.27, 7.95, 47.25], [2.18, 7.95, 47.24], [2.22, 1.87, 47.31], [2.38, 6.2, 47.31], [5.08, 6.2, 47.31], [5.23, 1.87, 47.32], [0.91, 0.21, 45.96], [3.73, 7.99, 46.24], [3.73, 6.02, 46.09], [0.91, 2.08, 45.84], [0.91, 3.93, 45.8], [3.73, 4.18, 45.79], [3.73, 1.0, 44.53], [0.91, 7.0, 44.45], [2.3, 4.09, 44.52], [5.15, 4.09, 44.52], [4.96, 5.96, 44.51], [5.27, 2.17, 44.48], [2.18, 2.17, 44.48], [2.49, 5.96, 44.51], [3.72, 4.17, 43.25], [0.91, 3.97, 43.25], [0.91, 2.06, 43.08], [3.73, 6.07, 43.08], [3.73, 7.98, 42.91], [0.91, 0.16, 42.91], [0.91, 5.05, 41.64], [3.72, 3.09, 41.64], [5.13, 0.06, 41.64], [2.32, 0.06, 41.64], [2.15, 1.96, 41.64], [2.48, 6.17, 41.64], [4.97, 6.17, 41.64], [5.3, 1.97, 41.64], [0.91, 0.16, 40.38], [3.73, 7.98, 40.38], [3.73, 6.07, 40.21], [0.91, 2.06, 40.21], [0.91, 3.97, 40.03], [3.72, 4.17, 40.03], [3.72, 1.04, 38.77], [0.91, 7.1, 38.77], [2.32, 4.07, 38.77], [5.13, 4.07, 38.77], [4.97, 5.98, 38.77], [5.3, 2.16, 38.77], [2.15, 2.16, 38.77], [2.48, 5.98, 38.77], [3.72, 4.17, 37.51], [0.91, 3.97, 37.51], [0.91, 2.06, 37.33], [3.73, 6.07, 37.33], [3.73, 7.98, 37.16], [0.91, 0.16, 37.16], [0.91, 5.05, 35.9], [3.72, 3.09, 35.9], [5.13, 0.06, 35.9], [2.32, 0.06, 35.9], [2.15, 1.96, 35.9], [2.48, 6.17, 35.9], [4.97, 6.17, 35.9], [5.3, 1.97, 35.9], [0.91, 0.16, 34.63], [3.73, 7.98, 34.64], [3.73, 6.07, 34.46], [0.91, 2.06, 34.46], [0.91, 3.97, 34.29], [3.72, 4.17, 34.29], [3.72, 1.04, 33.05], [0.91, 6.99, 33.12], [2.32, 4.08, 33.02], [5.13, 4.08, 33.02], [4.95, 5.95, 33.02], [5.28, 2.18, 33.07], [2.17, 2.18, 33.06], [2.49, 5.95, 33.02], [3.72, 4.14, 31.66], [0.91, 3.95, 31.75], [0.91, 2.09, 31.71], [3.71, 6.01, 31.48], [3.69, 0.01, 31.36], [0.91, 0.21, 31.61], [0.91, 5.07, 30.06], [3.69, 3.03, 30.04], [5.22, 8.01, 30.41], [2.19, 8.0, 30.33], [2.14, 1.89, 30.2], [2.38, 6.26, 30.26], [5.06, 6.26, 30.29], [5.24, 1.9, 30.34], [0.84, 0.21, 28.96], [0.79, 2.08, 28.98], [0.91, 3.79, 28.59]], "relaxed_positions_A": [[4.18, 1.66, 6.91], [5.26, 3.82, 7.57], [5.23, 7.75, 7.64], [3.95, 5.89, 7.06], [1.4, 7.71, 9.13], [2.82, 1.78, 9.08], [2.81, 5.79, 9.16], [1.41, 3.87, 9.3], [4.22, 5.73, 11.11], [5.62, 7.84, 11.23], [5.62, 3.8, 11.23], [4.18, 1.89, 11.26], [1.41, 3.74, 13.12], [2.82, 5.83, 13.21], [2.82, 1.82, 13.21], [1.41, 7.92, 13.29], [4.23, 1.76, 15.13], [0.0, 3.85, 15.21], [0.0, 7.86, 15.21], [4.23, 5.95, 15.3], [1.41, 7.8, 17.13], [2.82, 1.87, 17.22], [2.82, 5.89, 17.22], [1.41, 3.97, 17.3], [4.23, 5.83, 19.14], [0.0, 7.92, 19.22], [0.0, 3.91, 19.22], [4.23, 1.99, 19.31], [1.41, 3.85, 21.14], [2.82, 5.94, 21.23], [2.82, 1.93, 21.23], [1.41, 0.01, 21.31], [4.2, 1.85, 23.18], [5.61, 3.94, 23.2], [0.01, 7.97, 23.23], [4.23, 6.06, 23.32], [1.41, 7.88, 25.17], [2.81, 1.98, 25.31], [2.85, 5.96, 25.27], [1.41, 4.07, 25.26], [3.91, 5.81, 27.37], [5.36, 7.8, 27.03], [5.48, 4.12, 27.01], [4.19, 2.11, 27.47], [0.93, 3.64, 49.11], [0.91, 2.05, 48.56], [0.91, 0.24, 48.61], [0.91, 5.01, 47.79], [3.72, 2.99, 47.22], [5.27, 7.95, 47.26], [2.18, 7.95, 47.26], [2.22, 1.87, 47.32], [2.38, 6.2, 47.33], [5.08, 6.2, 47.33], [5.23, 1.88, 47.33], [0.91, 0.21, 45.98], [3.73, 7.99, 46.25], [3.73, 6.03, 46.1], [0.91, 2.08, 45.86], [0.91, 3.93, 45.82], [3.73, 4.18, 45.81], [3.73, 1.0, 44.54], [0.91, 7.01, 44.46], [2.3, 4.1, 44.54], [5.15, 4.1, 44.54], [4.96, 5.97, 44.53], [5.27, 2.17, 44.5], [2.18, 2.17, 44.5], [2.49, 5.97, 44.53], [3.73, 4.17, 43.27], [0.91, 3.97, 43.27], [0.91, 2.07, 43.09], [3.73, 6.08, 43.1], [3.73, 7.98, 42.92], [0.91, 0.16, 42.92], [0.91, 5.05, 41.66], [3.73, 3.09, 41.66], [5.13, 0.06, 41.66], [2.32, 0.06, 41.66], [2.15, 1.97, 41.66], [2.48, 6.17, 41.66], [4.97, 6.17, 41.66], [5.3, 1.97, 41.66], [0.91, 0.16, 40.4], [3.73, 7.98, 40.4], [3.73, 6.08, 40.22], [0.91, 2.07, 40.22], [0.91, 3.97, 40.05], [3.73, 4.17, 40.05], [3.73, 1.04, 38.78], [0.91, 7.1, 38.79], [2.32, 4.07, 38.79], [5.13, 4.07, 38.79], [4.97, 5.98, 38.78], [5.3, 2.16, 38.79], [2.15, 2.16, 38.79], [2.48, 5.98, 38.79], [3.73, 4.17, 37.52], [0.91, 3.97, 37.52], [0.91, 2.07, 37.35], [3.73, 6.08, 37.35], [3.73, 7.98, 37.17], [0.91, 0.16, 37.18], [0.91, 5.05, 35.91], [3.73, 3.09, 35.91], [5.13, 0.06, 35.91], [2.32, 0.06, 35.91], [2.15, 1.97, 35.91], [2.48, 6.17, 35.91], [4.97, 6.17, 35.91], [5.3, 1.97, 35.91], [0.91, 0.16, 34.65], [3.73, 7.98, 34.65], [3.73, 6.08, 34.48], [0.91, 2.07, 34.48], [0.91, 3.97, 34.3], [3.73, 4.17, 34.3], [3.73, 1.04, 33.04], [0.91, 7.0, 33.11], [2.32, 4.08, 33.02], [5.13, 4.08, 33.02], [4.95, 5.95, 33.03], [5.28, 2.18, 33.09], [2.17, 2.18, 33.07], [2.5, 5.95, 33.03], [3.72, 4.13, 31.68], [0.91, 3.96, 31.76], [0.91, 2.1, 31.71], [3.71, 6.01, 31.49], [3.7, -0.0, 31.36], [0.92, 0.22, 31.6], [0.92, 5.06, 30.04], [3.7, 3.06, 29.97], [5.23, 8.01, 30.4], [2.2, 8.01, 30.32], [2.15, 1.9, 30.22], [2.37, 6.26, 30.28], [5.08, 6.25, 30.3], [5.24, 1.91, 30.34], [0.86, 0.22, 28.95], [0.79, 2.08, 28.99], [0.93, 3.77, 28.56]], "largest_force_eV_per_A": 0.031}, "notes_on_the_results": {"warnings": ["Alone, the slab of CoAl₂O₄ has states deep in its gap, as a face that isn't fully reconstructed does. Its bare levels, the dipole and the work may therefore be far from a real surface's, and so may the line-up where the crystals hardly bond."]}, "run_times": ["structure search with the learned potential PET-MAD and D3 (142 atoms): 375 s on 16 vCPUs (AMD EPYC).", "r²SCAN+rVV10 potentials and edges of a bulk crystal in our DFT code, 2 runs (4 to 14 atoms): 5 to 10 s each on 16 vCPUs (AMD EPYC).", "HSE06 band edges of a bulk crystal in our DFT code, 2 runs (4 to 14 atoms): 8 to 35 s each on 16 vCPUs (AMD EPYC).", "r²SCAN+rVV10 relaxation of a slab in our DFT code, 3 runs (44 to 142 atoms): 48 to 906 s each on 16 vCPUs (AMD EPYC).", "r²SCAN+rVV10 single point of a slab in our DFT code, 3 runs (44 to 142 atoms): 27 to 655 s each on 16 vCPUs (AMD EPYC)."]}